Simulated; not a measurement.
{"material": "Pnma Bi₂S₃(100) on P4/nmm LaOF(100)", "family": "junctions of semiconductors and insulators", "design": {"substrate": "LaOF", "film": "Bi2S3", "fit": 1}, "method": "One abrupt interface between two stoichiometric slabs in vacuum, at 0 K, with the film strained to the substrate. Indices are on the axes of each space group's standard setting. Each crystal was relaxed beforehand in r²SCAN+rVV10 in VASP. The learned potential PET-MAD ranked its faces and endings, and with D3 chose the arrangement, and but for magnetic metals and some other magnets set the film's thinning and inner displacements and each slab's far face, which DFT holds as they are. r²SCAN+rVV10 in our DFT code (PAW, 480 eV, dipole correction) relaxed up to 6 Å on each side of the interface, and the same atoms of each slab alone, for up to three pairs of endings. The values are those of the pair with the highest work of separation less the cost of its two cuts, which is the potential's less what the bare slabs gain in DFT. Band edges are those of the unstrained bulk crystals in HSE06, plus any spin–orbit shift, lined up by the atoms' potentials in each slab's middle, and followed to the interface along any field there. The spin–orbit shifts of Bi₂S₃ are HSE06's own, on that build. They're how far the whole zone's edges move, against the mean potential, when the coupling is turned on. The spin–orbit shifts of LaOF are from r²SCAN in VASP.", "check_against_measurements": {"summary": "The valence offsets were compared with published measurements on 103 pairs, whatever face was measured, and the conduction offsets on 40, many of them derived from measured gaps. They were 0.91 and 0.93 eV off (root mean square). Half of the valence offsets were within 0.38 eV, but 19 missed by over 1 eV, and the worst by 3.9 eV. Sorted afterwards, those with a face that is said to be made neutral by a partly filled plane, or with a warning of a field, did no better than predicting no change, and those with a gap of over 6 eV were about 1.2 eV off. The work and the dipole are unchecked. About a fifth of the library was added after this comparison: most of its magnets, ordered alloys and semimetals, every crystal of over 24 atoms, and those with Pr, Nd or a noble gas.", "properties": {"valence offset": {"bar": "missed, with a mean error in a change of 0.92 eV, against a bar of 0.35 and 1.76 for predicting no change", "least_change_taken_as_resolved": "0.95 eV"}, "conduction offset": {"bar": "missed, with a mean error in a change of 0.70 eV, against a bar of 0.35 and 1.42 for predicting no change", "least_change_taken_as_resolved": "0.95 eV"}}}, "warnings": ["Nothing tests how far the two crystals would react in time, or whether this interface could be grown. Other faces, endings or oxygen contents can give very different values."], "caution": "Some of these results are doubtful; see the notes after them.", "substrate": {"formula": "LaOF", "space_group": "P4/nmm", "lattice_lengths_A": [4.059, 4.059, 5.797], "face": "(100)", "cells_in_the_ending": 1, "outer_planes_before_relaxing": "LaOF, LaOF at 2.0 Å", "on_the_relaxed_bare_face": "each element's outermost atom lies at a depth of 0.0 Å for O, 0.1 Å for F and 0.1 Å for La", "hse06_gap_eV": 6.38, "r2scan_rvv10_gap_without_spin_orbit_coupling_eV": 5.02, "spin_orbit_coupling_included": true, "bare_ionisation_energy_eV": 5.82, "bare_electron_affinity_eV": -0.56}, "film": {"formula": "Bi2S3", "space_group": "Pnma", "lattice_lengths_A": [11.379, 3.986, 11.102], "face": "(100)", "cells_in_the_ending": 1, "outer_planes_before_relaxing": "S, Bi at 0.6 Å, S at 1.0 Å, S at 1.9 Å", "on_the_relaxed_bare_face": "each element's outermost atom lies at a depth of 0.0 Å for S and 0.7 Å for Bi", "note": "The lattice lengths are the unstrained crystal's, and the bare levels the strained film's.", "hse06_gap_eV": 1.47, "r2scan_rvv10_gap_without_spin_orbit_coupling_eV": 1.64, "spin_orbit_coupling_included": true, "bare_ionisation_energy_eV": 6.16, "bare_electron_affinity_eV": 4.69}, "fit": "1 cell of Bi₂S₃(100) on 2 of LaOF(100), with [010] along [010], in 47.1 Å² and 94 atoms; the film is strained by +4.4% and +1.8% in the plane and −1.7% along its normal", "values": {"valence_offset_eV": 0.99, "conduction_offset_eV": -3.92, "work_of_separation_J_per_m2": 0.58, "shortest_distance_across_A": 2.31, "interface_dipole_eV": 1.33, "alignment": "straddling (type I), with the lower conduction edge in Bi₂S₃ and the higher valence edge in Bi₂S₃"}, "standard_errors": {}, "definitions": {"valence_offset_eV": "The film's valence edge less the substrate's.", "conduction_offset_eV": "The film's conduction edge less the substrate's.", "work_of_separation_J_per_m2": "The energy to part the interface into two relaxed slabs, with the film still strained.", "shortest_distance_across_A": "The shortest distance between an atom of the substrate and one of the film.", "interface_dipole_eV": "How far joining raises the film's levels against the substrate's, from where a common vacuum level puts them."}, "search": ["the learned potential PET-MAD, with D3's dispersion, relaxed 32 placings, and has a work of separation of 0.64 J/m² for this one", "LaOF ends, before relaxing and in one cell of its face, in LaOF, LaOF at 2.0 Å", "Bi₂S₃ ends, before relaxing and in one cell of its face, in S, Bi at 0.6 Å, S at 1.0 Å, S at 1.9 Å"], "other_endings": [], "bonding": "shortest distance across 2.31 Å (Bi–O, the film's atom first); contacts within 1.17 times their covalent radii and 0.7 Å of both atoms' shortest: Bi–O 2.1 per nm² at 2.31 Å, S–La 6.4 per nm² at 3.12–3.64 Å", "structure": {"cell_A": [[4.059, 0.0, 0.0], [0.0, 11.594, 0.0], [0.0, 0.0, 53.76]], "symbols": "La O F La O F La O F La O F La O F La O F La O F La O F La O F La O F La O F La O F La O F La O F La O F La O F La O F La O F S Bi S S Bi Bi S S Bi S S Bi S S Bi Bi S S Bi S S Bi S S Bi Bi S S Bi S S Bi S S Bi Bi S S Bi S", "substrate_atoms": 54, "positions_from_the_learned_potential_A": [[2.03, 1.3, 7.16], [0.0, 0.12, 7.07], [0.01, 2.89, 7.14], [4.06, 4.57, 9.0], [2.03, 0.05, 9.07], [2.03, 2.91, 9.09], [2.03, 1.25, 11.15], [4.06, 11.59, 11.11], [0.0, 2.9, 11.12], [0.0, 4.54, 13.16], [2.03, 0.0, 13.16], [2.03, 2.9, 13.16], [2.03, 1.25, 15.19], [0.0, 0.0, 15.19], [0.0, 2.9, 15.19], [0.0, 4.54, 17.21], [2.03, 0.0, 17.21], [2.03, 2.9, 17.21], [2.03, 1.23, 19.25], [4.06, 11.56, 19.29], [0.0, 2.85, 19.21], [4.06, 4.57, 21.3], [2.03, 0.05, 21.38], [2.03, 2.88, 21.26], [2.02, 1.37, 23.22], [4.06, 0.08, 23.48], [4.06, 2.8, 23.16], [2.03, 7.09, 7.16], [0.0, 5.92, 7.07], [0.01, 8.69, 7.14], [4.06, 10.37, 9.0], [2.03, 5.85, 9.07], [2.03, 8.71, 9.09], [2.03, 7.05, 11.15], [4.06, 5.79, 11.11], [0.0, 8.7, 11.12], [0.0, 10.34, 13.16], [2.03, 5.8, 13.16], [2.03, 8.7, 13.16], [2.03, 7.05, 15.19], [0.0, 5.8, 15.19], [0.0, 8.7, 15.19], [0.0, 10.34, 17.21], [2.03, 5.8, 17.21], [2.03, 8.7, 17.21], [2.03, 7.06, 19.24], [0.0, 5.8, 19.21], [4.06, 8.72, 19.25], [4.06, 10.3, 21.38], [2.03, 5.82, 21.23], [2.03, 8.74, 21.22], [2.03, 6.96, 23.27], [0.0, 5.78, 23.18], [4.06, 8.5, 22.96], [0.58, 3.67, 46.69], [2.61, 5.31, 46.02], [2.61, 0.67, 45.8], [0.58, 7.33, 44.9], [0.58, 1.84, 44.62], [2.61, 9.53, 44.07], [2.61, 4.41, 43.66], [0.58, 10.91, 42.98], [0.58, 6.21, 42.57], [2.61, 8.01, 41.91], [0.57, 2.21, 41.11], [2.6, 0.42, 40.49], [2.6, 5.12, 40.06], [0.57, 10.19, 39.31], [0.57, 3.8, 38.94], [2.6, 7.89, 38.5], [2.6, 1.49, 38.14], [0.57, 6.56, 37.38], [0.58, 11.27, 36.96], [2.6, 9.49, 36.34], [0.58, 3.66, 35.51], [2.61, 5.45, 34.89], [2.61, 0.76, 34.47], [0.58, 7.28, 33.71], [0.57, 2.07, 33.34], [2.6, 9.58, 32.91], [2.61, 4.38, 32.54], [0.58, 10.91, 31.79], [0.57, 6.19, 31.37], [2.61, 7.98, 30.75], [4.05, 2.15, 29.79], [1.85, 0.29, 29.16], [2.06, 5.05, 28.79], [0.02, 10.04, 28.3], [0.05, 3.69, 27.67], [2.03, 7.72, 27.5], [2.01, 1.52, 26.67], [0.01, 6.57, 26.19], [4.06, 11.03, 25.77], [2.03, 9.38, 25.25]], "relaxed_positions_A": [[2.03, 1.3, 7.16], [0.0, 0.12, 7.07], [0.01, 2.89, 7.14], [4.06, 4.57, 9.0], [2.03, 0.05, 9.07], [2.03, 2.91, 9.09], [2.03, 1.25, 11.15], [4.06, 11.59, 11.11], [0.0, 2.9, 11.12], [0.0, 4.54, 13.16], [2.03, 0.0, 13.16], [2.03, 2.9, 13.16], [2.03, 1.25, 15.19], [0.0, 0.0, 15.19], [0.0, 2.9, 15.19], [0.0, 4.54, 17.21], [2.03, 0.0, 17.21], [2.03, 2.9, 17.21], [2.03, 1.25, 19.23], [4.06, 11.57, 19.29], [0.0, 2.86, 19.21], [4.06, 4.58, 21.28], [2.03, 0.05, 21.4], [2.03, 2.89, 21.25], [2.03, 1.4, 23.2], [4.06, 0.1, 23.53], [4.06, 2.8, 23.15], [2.03, 7.09, 7.16], [0.0, 5.92, 7.07], [0.01, 8.69, 7.14], [4.06, 10.37, 9.0], [2.03, 5.85, 9.07], [2.03, 8.71, 9.09], [2.03, 7.05, 11.15], [4.06, 5.79, 11.11], [0.0, 8.7, 11.12], [0.0, 10.34, 13.16], [2.03, 5.8, 13.16], [2.03, 8.7, 13.16], [2.03, 7.05, 15.19], [0.0, 5.8, 15.19], [0.0, 8.7, 15.19], [0.0, 10.34, 17.21], [2.03, 5.8, 17.21], [2.03, 8.7, 17.21], [2.03, 7.07, 19.23], [0.0, 5.82, 19.21], [4.06, 8.73, 19.26], [4.06, 10.3, 21.36], [2.03, 5.82, 21.23], [2.03, 8.75, 21.21], [2.03, 6.97, 23.25], [0.0, 5.8, 23.18], [4.06, 8.53, 22.98], [0.55, 3.65, 46.7], [2.58, 5.29, 46.02], [2.58, 0.65, 45.81], [0.55, 7.31, 44.91], [0.55, 1.82, 44.62], [2.58, 9.51, 44.08], [2.58, 4.39, 43.66], [0.55, 10.89, 42.99], [0.55, 6.19, 42.58], [2.58, 7.99, 41.92], [0.54, 2.19, 41.12], [2.57, 0.4, 40.5], [2.57, 5.1, 40.07], [0.54, 10.17, 39.31], [0.55, 3.78, 38.95], [2.58, 7.87, 38.51], [2.57, 1.47, 38.14], [0.54, 6.54, 37.38], [0.55, 11.25, 36.96], [2.58, 9.47, 36.35], [0.55, 3.64, 35.51], [2.58, 5.43, 34.9], [2.58, 0.74, 34.48], [0.55, 7.26, 33.72], [0.55, 2.05, 33.35], [2.58, 9.56, 32.92], [2.58, 4.36, 32.54], [0.55, 10.89, 31.79], [0.55, 6.17, 31.37], [2.58, 7.96, 30.76], [4.07, 2.15, 29.84], [1.86, 0.3, 29.12], [2.08, 5.05, 28.88], [0.03, 10.05, 28.34], [0.07, 3.71, 27.75], [2.03, 7.74, 27.51], [2.02, 1.52, 26.66], [0.02, 6.55, 26.26], [4.06, 11.01, 25.74], [2.04, 9.33, 25.28]], "largest_force_eV_per_A": 0.064}, "notes_on_the_results": {"warnings": ["The comparison with measurements had no search of the whole zone, and took every spin–orbit shift from r²SCAN, so it doesn't test how the edges of Bi₂S₃ are found here."]}, "run_times": ["structure search with the learned potential PET-MAD and D3 (94 atoms): 213 s on 16 vCPUs (AMD EPYC).", "r²SCAN+rVV10 potentials and edges of a bulk crystal in our DFT code, 2 runs (6 to 20 atoms): 4 to 10 s each on 16 vCPUs (AMD EPYC, Intel Xeon).", "HSE06 band edges of a bulk crystal in our DFT code (6 atoms): 8 s on 16 vCPUs (AMD EPYC).", "HSE06 band edges of a bulk crystal in our DFT code (20 atoms): 10 s on 60 vCPUs (AMD EPYC).", "r²SCAN+rVV10 relaxation of a slab in our DFT code, 3 runs (40 to 94 atoms): 29 to 303 s each on 16 vCPUs (AMD EPYC, Intel Xeon).", "r²SCAN+rVV10 single point of a slab in our DFT code, 3 runs (40 to 94 atoms): 22 to 116 s each on 16 vCPUs (AMD EPYC).", "HSE06 band edges of LaOF, at listed points and over the zone, in our DFT code (6 atoms): 26 s on 16 vCPUs (AMD EPYC).", "HSE06 band edges of Bi₂S₃, at listed points and over the zone, in our DFT code (20 atoms): 26 s on 16 vCPUs (AMD EPYC).", "HSE06 band edges of Bi₂S₃ over the zone, without and with spin–orbit coupling, each started from r²SCAN, in our DFT code (20 atoms): 191 s on 16 vCPUs (Intel Xeon)."]}